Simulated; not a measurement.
{"series": "Selective deposition: each precursor on a layer of SiMe₃(NMe₂) [(dimethylamino)trimethylsilane] on bare WC(0001), ending in W", "what_changes": "the precursor", "about": "These values are gathered from the members' own records, and the series may have further members that aren't given here. A pair of members is compared in the methods that have both. The methods disagree on it if two put it in opposite orders, each by more than any stated margin, and it's otherwise too close to tell if one is within that margin. Signs are counted likewise. A percentage is null where the mean size is within the margin. Agreement between methods doesn't show that they're right.", "quantities": [{"quantity": "the whole precursor's adsorption energy on the full layer, in eV", "methods_and_checks": ["Plane-wave PAW DFT on slabs in the DFT code. Learned potentials proposed the structures, r²SCAN+rVV10 converged them, and any other method is a single point on those. Energies have no zero-point terms. Each member has the fastest of its searched reactions, by transition-state theory at 250 °C and 10 Pa, so the sort can change along the series. A product can fall back until its by-product leaves, or until a further step uses it up, which is assumed to take a second. An H atom that splits off an arriving molecule on a metal is assumed not to return. The layer is one packing in a small periodic cell, on an ideal slab, and a missing molecule repeats in every cell. A real layer has a range of gaps, and boundaries and dirt, and can spread aside to make room. A co-reactant can also change it, as by hydrolysing a silane's remaining ligands. So these numbers don't say whether a real film grows. No barrier in a layer has been checked against a measurement. Forty cases on layers were searched again, from another seed and with twice the effort. In r²SCAN+rVV10, 76 bound states moved by 0.06 eV on average (5% of the binding), and three were lower by 0.2 to 0.9 eV. 126 reactions' tops moved by 0.15 eV (13% of their mean distance from the gas's level): 12 were lower by 0.2 to 1.3 eV, and 14 higher by 0.2 to 1.0. So the fastest rate at 250 °C moved over a hundredfold on 17 of 75 faces. Both searches share their potentials and their rules for sites, and can miss the same path. These are calculated steps on ideal slabs, and no forecast of whether or where a film grows, even where the methods agree. A rule that we built on such steps called 22 of 50 published cases of selective deposition rightly (44%), where always saying “no selectivity” gets 25."], "members": [{"member": "Hf(NMe₂)₄ [tetrakis(dimethylamido)hafnium]", "r²SCAN+rVV10": -1.02, "rev-vdW-DF2": -0.88, "optB88-vdW": -1.22}, {"member": "HfCl₄ [hafnium tetrachloride]", "r²SCAN+rVV10": -1.86, "rev-vdW-DF2": -1.77, "optB88-vdW": -1.83}, {"member": "MoCl₅ [molybdenum pentachloride]", "r²SCAN+rVV10": -4.17, "rev-vdW-DF2": -3.6, "optB88-vdW": -3.58}, {"member": "MoO₂Cl₂ [dichlorodioxomolybdenum]", "r²SCAN+rVV10": -3.73, "rev-vdW-DF2": -3.52, "optB88-vdW": -3.66}, {"member": "Ru(EtCp)₂ [bis(ethylcyclopentadienyl)ruthenium]", "r²SCAN+rVV10": -0.97, "rev-vdW-DF2": -0.86, "optB88-vdW": -1.19}, {"member": "Ru(tmm)(CO)₃ [tricarbonyl(trimethylenemethane)ruthenium]", "r²SCAN+rVV10": -3.58, "rev-vdW-DF2": -3.36, "optB88-vdW": -3.14}], "agreement": {"margin": 0.1, "all methods": {"on_each_member's_sign": {"agree": 6, "disagree": 0}, "on_each_pair's_order": {"agree": 13, "disagree": 0, "too_close_to_tell": 2}}, "rev-vdW-DF2 against r²SCAN+rVV10": {"on_each_member's_sign": {"agree": 6, "disagree": 0}, "on_each_pair's_order": {"agree": 13, "disagree": 0, "too_close_to_tell": 2}, "mean_difference": 0.223, "mean_absolute_difference_as_percent_of_the_mean_size": 8.7, "mean_absolute_difference_in_changes_between_members_as_percent_of_their_mean_size": 10.8}, "optB88-vdW against r²SCAN+rVV10": {"on_each_member's_sign": {"agree": 6, "disagree": 0}, "on_each_pair's_order": {"agree": 13, "disagree": 0, "too_close_to_tell": 2}, "mean_difference": 0.118, "mean_absolute_difference_as_percent_of_the_mean_size": 10.1, "mean_absolute_difference_in_changes_between_members_as_percent_of_their_mean_size": 23.2}}}, {"quantity": "the energy of the fastest reaction's top on the full layer, from the reactants, in eV", "methods_and_checks": ["Plane-wave PAW DFT on slabs in the DFT code. Learned potentials proposed the structures, r²SCAN+rVV10 converged them, and any other method is a single point on those. Energies have no zero-point terms. Each member has the fastest of its searched reactions, by transition-state theory at 250 °C and 10 Pa, so the sort can change along the series. A product can fall back until its by-product leaves, or until a further step uses it up, which is assumed to take a second. An H atom that splits off an arriving molecule on a metal is assumed not to return. The layer is one packing in a small periodic cell, on an ideal slab, and a missing molecule repeats in every cell. A real layer has a range of gaps, and boundaries and dirt, and can spread aside to make room. A co-reactant can also change it, as by hydrolysing a silane's remaining ligands. So these numbers don't say whether a real film grows. No barrier in a layer has been checked against a measurement. Forty cases on layers were searched again, from another seed and with twice the effort. In r²SCAN+rVV10, 76 bound states moved by 0.06 eV on average (5% of the binding), and three were lower by 0.2 to 0.9 eV. 126 reactions' tops moved by 0.15 eV (13% of their mean distance from the gas's level): 12 were lower by 0.2 to 1.3 eV, and 14 higher by 0.2 to 1.0. So the fastest rate at 250 °C moved over a hundredfold on 17 of 75 faces. Both searches share their potentials and their rules for sites, and can miss the same path. These are calculated steps on ideal slabs, and no forecast of whether or where a film grows, even where the methods agree. A rule that we built on such steps called 22 of 50 published cases of selective deposition rightly (44%), where always saying “no selectivity” gets 25."], "members": [{"member": "Hf(NMe₂)₄ [tetrakis(dimethylamido)hafnium]", "note": "Hf(NMe₂)₄ → C₈H₂₃HfN₄* + H*, by C–H scission, where the product has changes beyond this equation (1 more C–H bond parted). Its top is a constrained structure, and no saddle. Somewhere on its path other bonds changed too, or an inhibitor was pushed up.", "r²SCAN+rVV10": -0.32, "rev-vdW-DF2": -0.2, "optB88-vdW": -0.44}, {"member": "HfCl₄ [hafnium tetrachloride]", "note": "HfCl₄ → HfCl₃* + Cl*.", "r²SCAN+rVV10": -1.76, "rev-vdW-DF2": -1.68, "optB88-vdW": -1.72}, {"member": "MoCl₅ [molybdenum pentachloride]", "note": "MoCl₅ → MoCl₄* + Cl*, where the product has changes beyond this equation (1 more Cl parted from the Mo). It's taken to have no barrier, which DFT didn't test. Somewhere on its path other bonds changed too, or an inhibitor was pushed up."}, {"member": "MoO₂Cl₂ [dichlorodioxomolybdenum]", "note": "MoO₂Cl₂ → MoO₂Cl* + Cl*. It's taken to have no barrier, which DFT didn't test."}, {"member": "Ru(EtCp)₂ [bis(ethylcyclopentadienyl)ruthenium]", "note": "Ru(EtCp)₂ → C₁₄H₁₇Ru* + H*, by C–H scission.", "r²SCAN+rVV10": -0.13, "rev-vdW-DF2": -0.08, "optB88-vdW": -0.26}, {"member": "Ru(tmm)(CO)₃ [tricarbonyl(trimethylenemethane)ruthenium]", "note": "Ru(tmm)(CO)₃ → Ru(tmm)(CO)₂* + CO*.", "r²SCAN+rVV10": -3.41, "rev-vdW-DF2": -3.2, "optB88-vdW": -2.98}], "agreement": {"margin": 0.1, "all methods": {"on_each_member's_sign": {"agree": 3, "disagree": 0, "too_close_to_tell": 1}, "on_each_pair's_order": {"agree": 6, "disagree": 0}}, "rev-vdW-DF2 against r²SCAN+rVV10": {"on_each_member's_sign": {"agree": 3, "disagree": 0, "too_close_to_tell": 1}, "on_each_pair's_order": {"agree": 6, "disagree": 0}, "mean_difference": 0.115, "mean_absolute_difference_as_percent_of_the_mean_size": 8.2, "mean_absolute_difference_in_changes_between_members_as_percent_of_their_mean_size": 4.6}, "optB88-vdW against r²SCAN+rVV10": {"on_each_member's_sign": {"agree": 4, "disagree": 0}, "on_each_pair's_order": {"agree": 6, "disagree": 0}, "mean_difference": 0.055, "mean_absolute_difference_as_percent_of_the_mean_size": 12.8, "mean_absolute_difference_in_changes_between_members_as_percent_of_their_mean_size": 16.3}}}]}